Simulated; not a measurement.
{"film": "amorphous In–Ga–Zn oxide (In:Ga:Zn = 2:3:1)", "defect": "one added O", "series": "Added O atoms in amorphous In–Ga–Zn oxide (In:Ga:Zn = 2:3:1), from site to site", "method": "Plane-wave PAW DFT in our DFT code, at the one k-point (¼, ¼, ¼) and at the film's own fixed lattice. r²SCAN found the structures, with the middle of a smooth cutoff at 330 eV in the searches and then at 540 eV. HSE06, DD-PBE0 and HISS are single points at those structures, at 510 eV. DD-PBE0 has 1/ε∞ = 0.282 of exact exchange, by the film's calculated ε∞, and HISS is a double range-separated hybrid. An even number of electrons was relaxed without spin, and then tested for a lower magnetic state in r²SCAN, but in the hybrids only at a peroxide's saddles with a narrow gap. \"HSE06, relaxed\" is no single point, but has each structure converged again in HSE06. At each charge DFT relaxed starting structures about the site. Where a first round of those gave a form of the wanted sort, with an even number of electrons, a learned potential proposed more. The lowest form of that sort was taken, which needn't be the lowest in the cell. Where hops were searched, it then settled, step by step, into any lower minimum that it reaches with its charge kept, either over less than 0.2 eV or, if that minimum is no hop away, by a way no higher than its lowest hop. The film wasn't annealed about it. At −2 the added O is an oxide ion like the rest, and is taken to be the one that is left over when all O are matched to the perfect film's sites by the least movement. At 0 two O are bonded, as a peroxide. The first starts lay within about 3.5 Å of the chosen O, and were followed wherever they relaxed to. The charge −1, which has one hole within 4.2 Å of the added O, was searched from their forms. A single hole counts as trapped if two atoms have at least 0.45 of its spin in r²SCAN, by Hirshfeld's moments. r²SCAN tends to spread a hole, and to distort the film too little about it. It may find none where a hybrid would, and the hybrids' single points may bind one too weakly. That, or a missed form, would make the correlation energy U too low. So a hole was also relaxed in HSE06 directly, with the metals pushed back from one O near the defect, and the spin set there. It began from r²SCAN's lowest minimum, or from the form with no hole, and r²SCAN's starts may include its result. In \"HSE06, relaxed\", levels and comparisons between sites take the lower of the two forms, unless that hole went over 4.2 Å away. Where it's over 0.1 eV the lower, those comparisons leave out the other methods' values that involve this charge, as a film's means always do. They leave out those values in every method where HSE06's hole didn't stay at the defect, and r²SCAN's lies over 0.2 eV above one that spread or went elsewhere. A hop moves the defect by over 1.5 Å, or changes which anions are bonded to each other. It keeps its charge all the way, and in r²SCAN has a barrier back of at least 0.15 eV. Ways on which the charge leaves for a band weren't aimed at, and don't count. An oxide ion often moves by pushing on the next, so any O within 3 Å of it may make that move. But where the spare's own place moves no more than 1.5 Å, it's called a rearrangement, and isn't ranked among the ion's hops. A peroxide's paths were searched without spin, so a lower one on which its two holes part would be missed. A hop's barrier is r²SCAN's highest saddle over the start, with no zero-point energy or correction for images. Where it has several, those within 0.1 eV of that one were tested too, and some lower ones, as where its prefactor is large. So was every saddle at which a peroxide's bond is over 1.6 Å long, or shared with a third O, as the hybrids raise those. Its rate adds the waiting time over any of them that lengthens the wait by a quarter or more in some method. An untested one may still be the slowest. A rate is along that one way, and counts no time in any minimum but the start. A hop's end may fall further. A single hop may be undone, so these aren't the activation energies of diffusion. Climbing-image nudged elastic bands (NEBs) ran towards the likeliest neighbouring minima. A saddle was sought at each hump, and any that converged was relaxed down both sides, until saddles, or NEBs with no hump, joined the two ends, or a few rounds had run. The lowest hops found are given, with each sort of end in turn. Rates are from harmonic transition-state theory with quantum modes and no thermal expansion, times Skodje and Truhlar's tunnelling factor for a parabolic barrier. A prefactor is one saddle's rate divided by exp(−barrier/kT), so it includes the zero-point energy, which the barrier leaves out. Every method's rate has r²SCAN's prefactor, in which any other mode within 15 cm⁻¹ of zero counts as 15. The modes are the whole cell's, at the lower cutoff. Structures and charges are r²SCAN's. A way that was still unjoined after a few rounds of NEBs was dropped, unless those put it under every joined hop, in which case more were run. In, Ga and Zn count as bonded to O, F or N within 2.65, 2.35 and 2.5 Å, and to Cl within 0.35 more. Two anions are bonded within 2.1 Å, or 2.3 with Cl. A metal's count of O leaves out an added O₂. Its bond to O is broken or made if it passes that length by 0.15 Å on both sides.", "film's_making": "The film is modelled by 8 cubic, periodic and stoichiometric cells of 174 atoms, with no surface and no hydrogen of their own. A learned potential cooled each from a melt, at 10 K/ps from 1,900 to 700 K, at no pressure. r²SCAN relaxed the cells to zero pressure, though a cube keeps a shear stress of about 1 GPa, and aged them: it put a vacancy (neutral, and +2) or a proton at each O, or a hydride beside each metal atom, relaxed, undid that and relaxed again, and kept any form that was over 0.04 eV lower with no O–O or metal–metal bond. A wider search can still find lower ones. A sputtered or ALD film isn't made so, and its structure may differ.", "known_errors": "At 14 sites of seven such defects in two compositions, r²SCAN's search was repeated with about twice the starts and paths. Two, of F and Cl in an O's place, found lower starts and hadn't ended. Of the others' 14 lowest barriers, eight stayed within 0.05 eV, and six fell, by 3 to 23%, so a lower hop is often missed. Converged again in cells four times as large, in r²SCAN at the lower cutoff, 13 barriers moved by 0.06 eV (root mean square; 4% of their mean), and one of them by about 20%. Another, which moves 26 atoms, didn't converge there. At the same structures, 94 r²SCAN barriers, none of them O₂'s, differed in VASP by 0.05 eV (root mean square; 4% of their mean), and the oxide ion's by 9%. Against the RPA at the same structures, 131 barriers of F, Cl, N₂ and the oxide ion differed by 8% in r²SCAN, 4% in HSE06, 5% in DD-PBE0 and 14% in HISS (root mean squares, over their mean of 1.3 eV). But 31 of a peroxide were on average 5% under the RPA's in r²SCAN, and 28% over it in HSE06, 33% in DD-PBE0 and 55% in HISS. These defects' prefactors weren't tested, and nor was the harmonic approximation.", "lab_check": "We know of no measured barrier or rate that is surely this defect's, so these values are unchecked.", "cell": {"atoms": "In24 Ga36 Zn12 O102", "side_Å": 12.92, "film's_density_g/cm³": 5.81}, "site": "cell 8, site 137, an O that was chosen at random, apart from its cell's others", "charges": [{"charge": "−2", "start": {"it_is": "an oxide ion", "its_anions": [{"atom": "O", "its_metals_(and_how_many_O_each_has)": "Ga at 1.94 Å (5 O), Ga at 1.95 Å (6 O), In at 2.18 Å (6 O), In at 2.34 Å (6 O)", "Bader_charge_e": -1.32}]}, "other_charges'_lowest_forms,_with_electrons_at_the_conduction_edge": {"0": {"away_Å": 2.7, "over_this_start,_with_that_move_but_no_barrier_eV": {"r²SCAN": 1.81, "HSE06": 2.09, "DD-PBE0": 2.95, "HISS": 2.84}}, "−1": {"away_Å": 3.6, "over_this_start,_with_that_move_but_no_barrier_eV": {"r²SCAN": 1.3, "HSE06": 1.62, "DD-PBE0": 2.05, "HISS": 2.01, "HSE06, relaxed": 1.64}}}, "search": "22 relaxations at neighbouring places, 20 NEBs and 26 saddles, some of which may be the same", "hops": [{"hop": "the spare oxide ion moves on", "the_spare's_place_moves,_whichever_O_takes_it,_by_Å": 4.51, "saddles_on_the_way": 3, "film's_change": {"furthest_move": "O by 2.32 Å", "move_over_0.5_Å": "9 O, 1 Ga, 1 Zn and 1 In", "bonds_broken": "4 In–O, 4 Ga–O and 4 Zn–O", "bonds_made": "8 In–O, 2 Ga–O and 2 Zn–O"}, "saddle": {"its_unstable_mode_moves_most": "O", "moving_O's_metals": "In at 2.01 Å (7 O), In at 2.12 Å (6 O), Ga at 2.22 Å (5 O)", "atoms_within_3.5_Å_of_the_moving_O_xyz": "O 0.00 0.00 0.00; In -1.92 -0.44 -0.36; In -0.13 2.11 0.16; Ga 1.12 -1.91 0.17; O -0.28 -2.31 -0.96; O 1.59 1.61 1.23; O 2.15 -1.02 -1.21; In 2.78 0.53 -0.03; In 0.58 -1.11 -2.61; O -2.09 -1.28 1.71; O -1.19 0.08 -2.75; O -2.21 1.97 -0.49; O 2.31 -1.34 1.46; O -1.42 1.78 2.11; O 0.23 2.67 -1.94", "imaginary_wavenumber_cm⁻¹": 112}, "end": {"it_is": "an oxide ion", "its_anions": [{"atom": "O", "its_metals_(and_how_many_O_each_has)": "In at 2.01 Å (5 O), In at 2.07 Å (6 O), In at 2.20 Å (6 O)", "Bader_charge_e": -1.26}]}, "end_over_the_start_eV": {"r²SCAN": -0.06, "HSE06": -0.12, "DD-PBE0": -0.15, "HISS": -0.33, "HSE06, relaxed": -0.12}, "barrier_eV": {"r²SCAN": 0.64, "HSE06": 0.62, "DD-PBE0": 0.6, "HISS": 0.51, "HSE06, relaxed": 0.64}, "barrier's_range_across_methods": {"eV": 0.13, "percent_of_their_mean": 22}, "zero-point_change_eV": 0.02, "rates": {"100 °C": {"prefactor_THz": 1.6, "log10_of_the_rate_per_second": {"r²SCAN": 3.5, "HSE06": 3.9, "DD-PBE0": 4.1, "HISS": 5.3, "HSE06, relaxed": 3.6}, "range_in_decades": 1.8}, "250 °C": {"prefactor_THz": 1.9, "log10_of_the_rate_per_second": {"r²SCAN": 6.1, "HSE06": 6.4, "DD-PBE0": 6.5, "HISS": 7.4, "HSE06, relaxed": 6.1}, "range_in_decades": 1.3}, "400 °C": {"prefactor_THz": 2.0, "log10_of_the_rate_per_second": {"r²SCAN": 7.5, "HSE06": 7.7, "DD-PBE0": 7.8, "HISS": 8.5, "HSE06, relaxed": 7.5}, "range_in_decades": 1.0}}}, {"hop": "the spare oxide ion moves on", "the_spare's_place_moves,_whichever_O_takes_it,_by_Å": 3.02, "saddles_on_the_way": 2, "film's_change": {"furthest_move": "O by 2.65 Å", "move_over_0.5_Å": "9 O and 2 Ga", "bonds_broken": "4 In–O, 3 Ga–O and 2 Zn–O", "bonds_made": "3 In–O, 3 Ga–O and 1 Zn–O"}, "saddle": {"its_unstable_mode_moves_most": "O", "moving_O's_metals": "Ga at 1.92 Å (5 O), Ga at 1.99 Å (5 O), In at 2.09 Å (5 O)", "atoms_within_3.5_Å_of_the_moving_O_xyz": "O 0.00 0.00 0.00; Ga -1.23 -1.28 -0.72; Ga 1.79 0.53 0.68; In -1.28 1.45 0.80; O 0.63 1.63 1.78; Zn 0.21 -1.56 1.97; O -2.45 0.30 -0.79; O 0.36 -2.20 -1.35; O 2.45 -0.14 -0.99; Ga 1.27 -0.74 -2.27; O -1.50 -2.07 0.97; O 2.10 -0.95 1.75; O -0.48 -0.47 -3.01; O -2.38 0.41 2.29; O 1.61 2.71 -1.23", "imaginary_wavenumber_cm⁻¹": 105}, "end": {"it_is": "an oxide ion", "its_anions": [{"atom": "O", "its_metals_(and_how_many_O_each_has)": "Ga at 1.84 Å (4 O), Zn at 1.94 Å (4 O), Ga at 2.13 Å (5 O), In at 2.21 Å (5 O)", "Bader_charge_e": -1.33}]}, "end_over_the_start_eV": {"r²SCAN": 0.51, "HSE06": 0.48, "DD-PBE0": 0.47, "HISS": 0.4, "HSE06, relaxed": 0.5}, "barrier_eV": {"r²SCAN": 0.97, "HSE06": 0.96, "DD-PBE0": 0.98, "HISS": 1.01, "HSE06, relaxed": 0.98}, "barrier's_range_across_methods": {"eV": 0.05, "percent_of_their_mean": 5}, "zero-point_change_eV": -0.02, "rates": {"100 °C": {"prefactor_THz": 30.0, "log10_of_the_rate_per_second": {"r²SCAN": 0.4, "HSE06": 0.4, "DD-PBE0": 0.2, "HISS": -0.2, "HSE06, relaxed": 0.2}, "range_in_decades": 0.6}, "250 °C": {"prefactor_THz": 29.0, "log10_of_the_rate_per_second": {"r²SCAN": 4.1, "HSE06": 4.2, "DD-PBE0": 4.0, "HISS": 3.7, "HSE06, relaxed": 4.0}, "range_in_decades": 0.5}, "400 °C": {"prefactor_THz": 29.0, "log10_of_the_rate_per_second": {"r²SCAN": 6.2, "HSE06": 6.2, "DD-PBE0": 6.1, "HISS": 5.9, "HSE06, relaxed": 6.1}, "range_in_decades": 0.4}}}], "barriers_of_the_other_hops_that_were_found,_in_r²SCAN_at_the_lower_cutoff_eV": [1.12, 1.58, 1.9]}, {"charge": "0", "start": {"it_is": "a peroxide ion", "bonds": ["O–O at 1.464 Å"], "its_anions": [{"atom": "O", "its_metals_(and_how_many_O_each_has)": "Ga at 1.94 Å (5 O), In at 2.25 Å (6 O), Ga at 2.29 Å (5 O)", "Bader_charge_e": -0.75}, {"atom": "O", "its_metals_(and_how_many_O_each_has)": "In at 2.21 Å (5 O), In at 2.35 Å (6 O)", "Bader_charge_e": -0.69}]}, "other_charges'_lowest_forms,_with_electrons_at_the_conduction_edge": {"−1": {"away_Å": 1.3, "over_this_start,_with_that_move_but_no_barrier_eV": {"r²SCAN": -0.51, "HSE06": -0.48, "DD-PBE0": -0.9, "HISS": -0.82}}, "−2": {"away_Å": 2.7, "over_this_start,_with_that_move_but_no_barrier_eV": {"r²SCAN": -1.81, "HSE06": -2.09, "DD-PBE0": -2.95, "HISS": -2.84}}}, "search": "36 relaxations at neighbouring places, 16 NEBs and 19 saddles, some of which may be the same", "hops": [{"hop": "the O–O bond passes to another pair of O", "saddles_on_the_way": 2, "film's_change": {"furthest_move": "O by 2.53 Å", "move_over_0.5_Å": "4 O", "bonds_broken": "2 In–O and 2 Ga–O", "bonds_made": "1 In–O and 5 Ga–O"}, "saddle": {"its_unstable_mode_moves_most": "O", "bonds": ["O–O at 1.850 Å", "O–O at 1.937 Å"], "its_anions": [{"atom": "O", "its_metals_(and_how_many_O_each_has)": "Ga at 1.87 Å (4 O), In at 2.18 Å (5 O), In at 2.34 Å (6 O)", "Bader_charge_e": -1.01}, {"atom": "O", "its_metals_(and_how_many_O_each_has)": "Ga at 1.86 Å (4 O), In at 2.57 Å (6 O)", "Bader_charge_e": -0.69}, {"atom": "O", "its_metals_(and_how_many_O_each_has)": "Ga at 1.97 Å (5 O), In at 2.20 Å (6 O), In at 2.33 Å (6 O)", "Bader_charge_e": -1.08}], "moving_O's_metals": "Ga at 1.86 Å (4 O), In at 2.57 Å (6 O)", "atoms_within_3.5_Å_of_the_moving_O_xyz": "O 0.00 0.00 0.00; O -0.82 -1.60 0.43; Ga -0.65 -0.06 -1.74; O 0.73 1.76 -0.36; In -1.32 2.18 0.29; Ga -1.82 -0.74 1.75; O 1.98 -0.86 1.55; O -2.17 0.87 -1.32; In 2.68 0.54 0.03; O -0.73 -1.78 -2.34; In 0.98 -2.72 0.93; O -2.55 0.92 1.47; O 0.34 0.92 -2.99; O 2.58 -0.64 -1.76; O -0.55 -0.57 3.15; Ga 1.32 0.01 2.99; Ga 1.41 2.40 -2.09", "imaginary_wavenumber_cm⁻¹": 304}, "end": {"it_is": "a peroxide ion", "bonds": ["O–O at 1.448 Å"], "its_anions": [{"atom": "O", "its_metals_(and_how_many_O_each_has)": "Ga at 1.89 Å (4 O), Ga at 2.02 Å (5 O)", "Bader_charge_e": -0.73}, {"atom": "O", "its_metals_(and_how_many_O_each_has)": "In at 2.13 Å (5 O), In at 2.17 Å (6 O)", "Bader_charge_e": -0.68}]}, "end_over_the_start_eV": {"r²SCAN": 0.61, "HSE06": 0.49, "DD-PBE0": 0.46, "HISS": 0.34}, "barrier_eV": {"r²SCAN": 1.17, "HSE06": 1.45, "DD-PBE0": 1.49, "HISS": 1.62}, "barrier's_range_across_methods": {"eV": 0.45, "percent_of_their_mean": 32}, "zero-point_change_eV": 0.03, "rates": {"100 °C": {"prefactor_THz": 1.2, "log10_of_the_rate_per_second": {"r²SCAN": -3.7, "HSE06": -7.5, "DD-PBE0": -8.1, "HISS": -9.8}, "range_in_decades": 6.1}, "250 °C": {"prefactor_THz": 1.4, "log10_of_the_rate_per_second": {"r²SCAN": 0.9, "HSE06": -1.8, "DD-PBE0": -2.3, "HISS": -3.5}, "range_in_decades": 4.4}, "400 °C": {"prefactor_THz": 1.5, "log10_of_the_rate_per_second": {"r²SCAN": 3.4, "HSE06": 1.3, "DD-PBE0": 1.0, "HISS": 0.0}, "range_in_decades": 3.4}}}], "barriers_of_the_other_hops_that_were_found,_in_r²SCAN_at_the_lower_cutoff_eV": [1.2, 1.28, 1.35, 1.45, 1.75, 1.76, 2.2, 2.21], "notes": ["In r²SCAN, HSE06, DD-PBE0 and HISS, another charge's lowest form lies under the top of every hop that was found, so it may sooner change its charge in a film that has free electrons. Doing so in place may take more.", "At the start, relaxing in HSE06 led to another structure, with a move of 0.6 Å, so that has no value."]}], "note_on_the_runs": "A run of rough relaxations has up to four, with the time of all and the steps of the longest.", "run_times": ["rough r²SCAN relaxations of a search, in our DFT code, 15 runs (175 atoms): 433 to 3,022 s each on 4 vCPUs (AMD EPYC, AMD EPYC 9755, Intel Xeon).", "rough r²SCAN bands, with their saddles and descents, in our DFT code, 36 runs (175 atoms): 266 to 7,797 s each on 4 vCPUs (AMD EPYC, AMD EPYC 9755, Intel Xeon).", "r²SCAN saddle search and single point, in our DFT code, 3 runs (175 atoms): 306 to 378 s each on 8 vCPUs (AMD EPYC).", "single points in HSE06, DD-PBE0, HISS, with the search for lower states, in our DFT code, 6 runs (175 atoms): 39 to 48 s each on one H100.", "HSE06 saddle search and single point, in our DFT code, 3 runs (175 atoms): 30 to 31 s each on one H100.", "r²SCAN relaxation and single point, in our DFT code, 3 runs (175 atoms): 188 to 256 s each on 8 vCPUs (AMD EPYC, AMD EPYC 9755).", "HSE06 relaxation and single point, in our DFT code, 3 runs (175 atoms): 23 to 24 s each on one H100.", "the whole cell's rough r²SCAN force constants, by finite differences, in our DFT code, 6 runs (175 atoms): 176 to 227 s each on one H100.", "single points in r²SCAN, HSE06, DD-PBE0, HISS, with the search for lower states, in our DFT code, 2 runs (175 atoms): 45 to 61 s each on one H100."]}